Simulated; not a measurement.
{"series": "Selective deposition: Mo(MeCp)(CO)₂(NO) [dicarbonyl(methylcyclopentadienyl)(nitrosyl)molybdenum] on a layer of BuSH [butanethiol] on each surface", "what_changes": "the surface", "about": "These values are gathered from the members' own records, and the series may have further members that aren't given here. A pair of members is compared in the methods that have both. The methods disagree on it if two put it in opposite orders, each by more than any stated margin, and it's otherwise too close to tell if one is within that margin. Signs are counted likewise. A percentage is null where the mean size is within the margin. Agreement between methods doesn't show that they're right.", "quantities": [{"quantity": "the whole precursor's adsorption energy on the full layer, in eV", "methods_and_checks": ["Plane-wave PAW DFT on slabs in the DFT code. Learned potentials proposed the structures, r²SCAN+rVV10 converged them, and any other method is a single point on those. Energies have no zero-point terms. Each member has the fastest of its searched reactions, by transition-state theory at 250 °C and 10 Pa, so the sort can change along the series. A product can fall back until its by-product leaves, or until a further step uses it up, which is assumed to take a second. An H atom that splits off an arriving molecule on a metal is assumed not to return. The layer is one packing in a small periodic cell, on an ideal slab, and a missing molecule repeats in every cell. A real layer has a range of gaps, and boundaries and dirt, and can spread aside to make room. A co-reactant can also change it, as by hydrolysing a silane's remaining ligands. So these numbers don't say whether a real film grows. No barrier in a layer has been checked against a measurement. Forty cases on layers were searched again, from another seed and with twice the effort. In r²SCAN+rVV10, 76 bound states moved by 0.06 eV on average (5% of the binding), and three were lower by 0.2 to 0.9 eV. 126 reactions' tops moved by 0.15 eV (13% of their mean distance from the gas's level): 12 were lower by 0.2 to 1.3 eV, and 14 higher by 0.2 to 1.0. So the fastest rate at 250 °C moved over a hundredfold on 17 of 75 faces. Both searches share their potentials and their rules for sites, and can miss the same path. These are calculated steps on ideal slabs, and no forecast of whether or where a film grows, even where the methods agree. A rule that we built on such steps called 22 of 50 published cases of selective deposition rightly (44%), where always saying “no selectivity” gets 25."], "members": [{"member": "bare Mo(110)", "r²SCAN+rVV10": -0.45, "rev-vdW-DF2": -0.39, "optB88-vdW": -0.59}, {"member": "bare TiN(100)", "r²SCAN+rVV10": -0.43, "rev-vdW-DF2": -0.38, "optB88-vdW": -0.59}]}, {"quantity": "the energy of the fastest reaction's top on the full layer, from the reactants, in eV", "methods_and_checks": ["Plane-wave PAW DFT on slabs in the DFT code. Learned potentials proposed the structures, r²SCAN+rVV10 converged them, and any other method is a single point on those. Energies have no zero-point terms. Each member has the fastest of its searched reactions, by transition-state theory at 250 °C and 10 Pa, so the sort can change along the series. A product can fall back until its by-product leaves, or until a further step uses it up, which is assumed to take a second. An H atom that splits off an arriving molecule on a metal is assumed not to return. The layer is one packing in a small periodic cell, on an ideal slab, and a missing molecule repeats in every cell. A real layer has a range of gaps, and boundaries and dirt, and can spread aside to make room. A co-reactant can also change it, as by hydrolysing a silane's remaining ligands. So these numbers don't say whether a real film grows. No barrier in a layer has been checked against a measurement. Forty cases on layers were searched again, from another seed and with twice the effort. In r²SCAN+rVV10, 76 bound states moved by 0.06 eV on average (5% of the binding), and three were lower by 0.2 to 0.9 eV. 126 reactions' tops moved by 0.15 eV (13% of their mean distance from the gas's level): 12 were lower by 0.2 to 1.3 eV, and 14 higher by 0.2 to 1.0. So the fastest rate at 250 °C moved over a hundredfold on 17 of 75 faces. Both searches share their potentials and their rules for sites, and can miss the same path. These are calculated steps on ideal slabs, and no forecast of whether or where a film grows, even where the methods agree. A rule that we built on such steps called 22 of 50 published cases of selective deposition rightly (44%), where always saying “no selectivity” gets 25."], "members": [{"member": "bare Mo(110)", "note": "Mo(MeCp)(CO)₂(NO) → O* + C₈H₇MoNO₂*. Its top is a constrained structure, and no saddle.", "r²SCAN+rVV10": 3.4, "rev-vdW-DF2": 3.8, "optB88-vdW": 3.53}, {"member": "bare TiN(100)", "note": "[C₄H₉S]* + Mo(MeCp)(CO)₂(NO) → [C₄H₉S]Mo(MeCp)(CO)(NO)* + CO, where the inhibitor's group is in square brackets. Its top is a constrained structure, and no saddle.", "r²SCAN+rVV10": 3.8, "rev-vdW-DF2": 4.3, "optB88-vdW": 3.86}]}, {"quantity": "the whole precursor's adsorption energy on the layer with one molecule missing, in eV", "methods_and_checks": ["Plane-wave PAW DFT on slabs in the DFT code. Learned potentials proposed the structures, r²SCAN+rVV10 converged them, and any other method is a single point on those. Energies have no zero-point terms. Each member has the fastest of its searched reactions, by transition-state theory at 250 °C and 10 Pa, so the sort can change along the series. A product can fall back until its by-product leaves, or until a further step uses it up, which is assumed to take a second. An H atom that splits off an arriving molecule on a metal is assumed not to return. The layer is one packing in a small periodic cell, on an ideal slab, and a missing molecule repeats in every cell. A real layer has a range of gaps, and boundaries and dirt, and can spread aside to make room. A co-reactant can also change it, as by hydrolysing a silane's remaining ligands. So these numbers don't say whether a real film grows. No barrier in a layer has been checked against a measurement. Forty cases on layers were searched again, from another seed and with twice the effort. In r²SCAN+rVV10, 76 bound states moved by 0.06 eV on average (5% of the binding), and three were lower by 0.2 to 0.9 eV. 126 reactions' tops moved by 0.15 eV (13% of their mean distance from the gas's level): 12 were lower by 0.2 to 1.3 eV, and 14 higher by 0.2 to 1.0. So the fastest rate at 250 °C moved over a hundredfold on 17 of 75 faces. Both searches share their potentials and their rules for sites, and can miss the same path. These are calculated steps on ideal slabs, and no forecast of whether or where a film grows, even where the methods agree. A rule that we built on such steps called 22 of 50 published cases of selective deposition rightly (44%), where always saying “no selectivity” gets 25."], "members": [{"member": "bare Mo(110)", "note": "It binds more strongly beyond a barrier to its entry.", "r²SCAN+rVV10": -0.61, "rev-vdW-DF2": -0.36, "optB88-vdW": -0.58}, {"member": "bare TiN(100)", "r²SCAN+rVV10": -0.58, "rev-vdW-DF2": -0.48, "optB88-vdW": -0.75}]}, {"quantity": "the energy of the fastest reaction's top on the layer with one molecule missing, from the reactants, in eV", "methods_and_checks": ["Plane-wave PAW DFT on slabs in the DFT code. Learned potentials proposed the structures, r²SCAN+rVV10 converged them, and any other method is a single point on those. Energies have no zero-point terms. Each member has the fastest of its searched reactions, by transition-state theory at 250 °C and 10 Pa, so the sort can change along the series. A product can fall back until its by-product leaves, or until a further step uses it up, which is assumed to take a second. An H atom that splits off an arriving molecule on a metal is assumed not to return. The layer is one packing in a small periodic cell, on an ideal slab, and a missing molecule repeats in every cell. A real layer has a range of gaps, and boundaries and dirt, and can spread aside to make room. A co-reactant can also change it, as by hydrolysing a silane's remaining ligands. So these numbers don't say whether a real film grows. No barrier in a layer has been checked against a measurement. Forty cases on layers were searched again, from another seed and with twice the effort. In r²SCAN+rVV10, 76 bound states moved by 0.06 eV on average (5% of the binding), and three were lower by 0.2 to 0.9 eV. 126 reactions' tops moved by 0.15 eV (13% of their mean distance from the gas's level): 12 were lower by 0.2 to 1.3 eV, and 14 higher by 0.2 to 1.0. So the fastest rate at 250 °C moved over a hundredfold on 17 of 75 faces. Both searches share their potentials and their rules for sites, and can miss the same path. These are calculated steps on ideal slabs, and no forecast of whether or where a film grows, even where the methods agree. A rule that we built on such steps called 22 of 50 published cases of selective deposition rightly (44%), where always saying “no selectivity” gets 25."], "members": [{"member": "bare Mo(110)", "note": "Mo(MeCp)(CO)₂(NO) → O* + C₈H₇MoNO₂*. Its top is a constrained structure, and no saddle. Somewhere on its path inhibitors have moved across the face, with no barrier calculated for that.", "r²SCAN+rVV10": 0.41, "rev-vdW-DF2": 0.77, "optB88-vdW": 0.54}, {"member": "bare TiN(100)", "note": "Mo(MeCp)(CO)₂(NO) → O* + C₈H₇MoNO₂*.", "r²SCAN+rVV10": 1.29, "rev-vdW-DF2": 1.82, "optB88-vdW": 1.26}]}]}